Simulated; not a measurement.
{"reaction": "NiCp2 + CH3C(O)OH → Ni(CH3C(O)O)Cp + CpH", "what": "Protolysis in the gas: the CH3C(O)O of CH3C(O)OH takes the place of Cp on Ni, and that leaves with its H.", "abbreviations": {"CpH": "cyclopentadiene, C5H6", "Cp": "cyclopentadienyl, C5H5", "CH3C(O)O": "acetate"}, "about": "One reaction of two uncharged molecules in the gas. The first is a precursor for atomic layer or chemical vapour deposition, a fragment of one or the product of its earlier exchanges, and the other a co-reactant, etchant, by-product or radical that it may meet. Such reactions run where doses overlap, and are only analogues of those on a surface. The reaction was listed by rule, so the same pair may react faster in another way, and its molecules may never have been made. Each is taken as a monomer, though some, such as BH3 and many of Al's, dimerise. Formulas show which atoms are joined, and no multiple bonds.", "method": {"program": "PySCF 2.15.1, in Gaussian basis sets with density fitting. Elements beyond Kr have scalar-relativistic core potentials, and lighter ones no relativity.", "search": "The learned potential OrbMol-v2 searched each molecule's shapes, conformers and spins. It sought the path from random guesses with the bonds half made, and by drawing the free molecules together, and followed each saddle down on both sides. Isomers of one complex are taken to interconvert freely.", "structures": "The lowest few forms of each molecule and the lowest path's saddles were relaxed in ωB97X-D3(BJ), in def2-TZVP with def2-SVP on C and H. So were that path's intermediates, and the reactants' complex and the deepest one where the potential binds them by over 34 kJ/mol, in one whole spin. That functional also gave the harmonic vibrations (by finite differences), the dipoles, the Mayer bond orders and the Hirshfeld charges, whose free atoms are spherical, spin-restricted Hartree–Fock ones.", "energies": "Single points on those structures in def2-TZVPD, with no counterpoise correction. ωB97M-V is the main method, and each molecule has the spin that is lowest in it. Open shells are unrestricted, and so is a singlet saddle, pair's complex or molecule with a partly filled d shell, where ωB97X-D3(BJ) finds that lower. Those states were tested for stability only in that functional, from which the others start. The d⁰ molecules of Cr, Ru and Os were tested too, unless a doubt says otherwise, but are taken as open shells only where all four functionals prefer that by 8 kJ/mol or more, since exact exchange favours it. Other singlet molecules are restricted and untested. r²SCAN has no exact exchange, and usually puts barriers too low. Spin–orbit coupling is left out, but for the levels of free O, OH and halogen atoms, which are from separate first-order PBE0 runs in our DFT code.", "thermal_terms": "Ideal gases at 1 bar, of rigid rotors with unscaled harmonic vibrations, each in one conformer. The entropy of modes under about 100 cm⁻¹ is damped by Grimme's formula. All the methods share these terms.", "rates": "Transition-state theory from the free reactants over each saddle, with Eckart's tunnelling. That is in series with their meeting, as hard spheres 5 Å across, and with the products' parting, by detailed balance with such a meeting (or for a single product, with its falling apart at kT/h). They're forward rates, in the limit of high pressure, with any complex in a steady state. An error of 10 kJ/mol changes one eightfold at 300 °C. The shared entropies' error can be tenfold too, and isn't in the spread."}, "known_errors": ["Against measurements on small molecules, ωB97M-V missed three of our five marks. Its reaction enthalpies are off by 7 kJ/mol on average (8%) in 27 cases with no transition metal, which passed, and by 20 (24%) in 14 with one, which missed. Its 16 rates of abstraction are off threefold on average, which passed. Its 12 other rates are off twentyfold, and their changes between like cases by 106%, which missed. The worst are its only two of transition metals: Ti(NMe2)4 with NH3 is ten million times too slow, for no known reason, and Fe(CO)4 with H2, which changes spin, 20,000 times too fast. Its 20 activation energies are off by 7 kJ/mol (42%), which missed. In that order CCSD(T), which lacks that Ti case, is off by 6%, 16%, elevenfold, eightfold and 21%. Four more cases have no calculated rate. Nearly all the rates are of silanes and germanes, and none is of Mo, W, Ru, Rh or Ir, nor of an exchange between centres, a silylation, an addition to an oxo or a transfer of O.", "In 47 random cases with a rate, most of them small, a separate search from other random starts gave one over ten times higher in 1 (2%), by 300,000 times, and over ten times lower in 2.", "DFT refines only the potential's lowest saddle for a stage, unless that fails. "], "molecules": {"NiCp2": {"spin": "triplet", "other_spins_over_it_kJ_mol": {"singlet, as one determinant that mixes spins (⟨S²⟩ is 1.01 in ωB97M-V), so the pure spin's gap can be twice this": {"ωB97M-V": 43.0, "PW6B95-D3(BJ)": 38.5, "PBE0-D3(BJ)": 39.2, "r²SCAN-D4": 33.5}}, "reacting_bonds": ["Ni–C 2.19 Å, order 0.37; summed over that group's 5 donor atoms, 1.87"], "charges_e": ["Ni +0.23"], "dipole_D": 0.0, "symmetry_number": 10}, "CH3C(O)OH": {"spin": "singlet", "reacting_bonds": ["H–O 0.97 Å, order 0.95"], "dipole_D": 1.77, "symmetry_number": 1}, "Ni(CH3C(O)O)Cp": {"spin": "triplet", "other_spins_over_it_kJ_mol": {"singlet, as one determinant that mixes spins (⟨S²⟩ is 0.68 in ωB97M-V), so the pure spin's gap can be twice this": {"ωB97M-V": 27.5, "PW6B95-D3(BJ)": 23.4, "PBE0-D3(BJ)": 26.0, "r²SCAN-D4": 12.8}}, "reacting_bonds": ["Ni–O 2.04 Å, order 0.50; summed over that group's 2 donor atoms, 0.99"], "charges_e": ["Ni +0.32"], "dipole_D": 0.4, "symmetry_number": 1}, "CpH": {"spin": "singlet", "reacting_bonds": ["H–C 1.11 Å, order 0.92"], "dipole_D": 0.49, "symmetry_number": 2}}, "reaction_enthalpy_at_298_K_kJ_mol": {"ωB97M-V": 28.6, "PW6B95-D3(BJ)": 34.9, "PBE0-D3(BJ)": 33.6, "r²SCAN-D4": 41.9, "range": "13.3 kJ/mol, 38% of their mean size", "signs": "agree"}, "of_which_zero_point_kJ_mol": -3.3, "reaction_entropy_at_298_K_J_mol_K": 30.6, "ωB97M-V_reaction_free_energy_at_1_bar_kJ_mol": {"100 °C": 17.6, "200 °C": 15.3, "300 °C": 13.0, "400 °C": 10.9}, "paths": [{"whole_spin": "triplet", "tries": 176, "path": "The lowest found. A lower one may exist.", "stages": [{"saddle_between": "the reactants' complex and the products' complex, by descents on the potential, whose saddle is like this one", "imaginary_mode_cm-1": "1372i", "enthalpy_over_the_free_reactants_at_298_K_kJ_mol": {"ωB97M-V": 70.9, "PW6B95-D3(BJ)": 76.8, "PBE0-D3(BJ)": 57.2, "r²SCAN-D4": 49.3, "range": "27.5 kJ/mol, 43% of their mean size", "signs": "agree"}, "of_which_zero_point_kJ_mol": -12.5, "entropy_at_298_K_J_mol_K": -142.9, "parting": ["Ni–C 2.29 Å, order 0.34; summed over that group's 5 donor atoms, 0.80", "H–O 1.28 Å, order 0.39"], "forming": ["Ni–O 1.99 Å, order 0.44; summed over that group's 2 donor atoms, 0.47", "H–C 1.37 Å, order 0.50"], "charge_on_the_first_reactants_atoms_e": 0.12, "spin_on_them": 1.94, "structure_Å": "Ni 0.00 0.00 0.00; C -1.82 -1.39 -0.15; H -2.32 -0.79 -0.92; C -0.67 -2.18 -0.34; H -0.15 -2.34 -1.29; C -0.41 -2.89 0.90; H 0.13 -3.85 0.91; C -1.51 -2.57 1.78; H -1.61 -2.94 2.80; C -2.32 -1.64 1.18; H -3.18 -1.14 1.63; C 1.41 0.26 -1.67; H 2.02 -0.56 -2.05; C 0.11 0.60 -2.13; H -0.46 0.10 -2.91; C -0.35 1.70 -1.35; H -1.32 2.19 -1.43; C 0.68 2.05 -0.43; H 0.63 2.83 0.33; C 1.77 1.15 -0.63; H 2.70 1.13 -0.06; C 1.48 0.10 3.98; H 2.51 -0.21 4.18; H 1.39 1.19 3.98; H 0.85 -0.31 4.79; C 1.00 -0.49 2.67; O 0.20 0.19 1.97; O 1.40 -1.65 2.37; H 0.56 -2.19 1.57"}], "lowest_complexes_found": [{"what": "the reactants' complex", "enthalpy_over_the_free_reactants_at_298_K_kJ_mol": {"ωB97M-V": -18.3, "PW6B95-D3(BJ)": -17.4, "PBE0-D3(BJ)": -17.9, "r²SCAN-D4": -19.7, "range": "2.3 kJ/mol, 13% of their mean size", "signs": "agree"}, "entropy_at_298_K_J_mol_K": -139.7, "parting": ["Ni–C 2.19 Å, order 0.38; summed over that group's 5 donor atoms, 1.92", "H–O 0.98 Å, order 0.91"], "forming": ["Ni–O 3.73 Å, order 0.00", "H–C 2.66 Å, order 0.00"], "charge_on_the_first_reactants_atoms_e": 0.01, "spin_on_them": 2.0}]}], "rates": {"°C": [100, 200, 300, 400], "log10_rate_constant_cm3_per_molecule_and_s": {"ωB97M-V": [-23.3, -21.4, -20.1, -19.1], "PW6B95-D3(BJ)": [-24.2, -22.1, -20.6, -19.6], "PBE0-D3(BJ)": [-21.5, -19.9, -18.8, -18.0], "r²SCAN-D4": [-20.5, -19.1, -18.2, -17.5], "range": [3.7, 3.0, 2.4, 2.1]}, "ωB97M-V_log10_chance_per_collision": [-13.9, -12.0, -10.7, -9.8], "ωB97M-V_limited_at_300_°C_by": "a saddle", "ωB97M-V_tunnelling_factor_at_the_highest_saddle": [3.9, 2.2, 1.7, 1.5]}, "run_times": ["search over shapes, conformers and spins, with the learned potential OrbMol-v2, 4 runs (8 to 21 atoms): 20 to 137 s each on 4 vCPUs (AMD EPYC).", "ωB97X-D3(BJ) relaxations and vibrations, and single points in four functionals, in PySCF, 2 runs (18 to 21 atoms): 3,550 to 5,911 s each on 8 vCPUs (AMD EPYC, Intel Xeon).", "ωB97X-D3(BJ) relaxations and vibrations, and single points in four functionals, in PySCF, 2 runs (8 to 11 atoms): 142 to 154 s each on 4 vCPUs (AMD EPYC).", "search for a reaction's path, with the learned potential OrbMol-v2, 2 runs (29 atoms): 813 to 1,013 s each on 16 vCPUs (Intel Xeon).", "ωB97X-D3(BJ) saddle search and vibrations, and single points in four functionals, in PySCF (29 atoms): 8,381 s on 16 vCPUs (Intel Xeon).", "ωB97X-D3(BJ) relaxation of a complex, its vibrations, and single points in four functionals, in PySCF (29 atoms): 6,444 s on 16 vCPUs (AMD EPYC)."]}